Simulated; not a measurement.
{"formula": "Ra3CaTa2O9", "space_group": "P-3m1", "property": "effective masses", "method": {"name": "r²SCAN without spin–orbit coupling or phonons, as the bare bands' conductivity masses, averaged over each edge's carriers at 300 K", "program": "The DFT code and BoltzTraP2 26.3.1", "known_error": "In our tests against HSE06 with spin–orbit coupling, r²SCAN's mean masses were 8% off for the electrons of 12 semiconductors and 13% off for the holes of nine, which were mostly too light."}, "notes": ["A carrier's mass is the harmonic mean over directions.", "The distance to the next band is the least at one k-point, among the states within 0.1 eV of the edge.", "Spin–orbit coupling on its heavy atoms can change the masses markedly.", "The remaining notes are on the crystal's structure and ground state.", "Nearly all the compounds of Ra from which the hull is built are copies of like elements' compounds, so a missing competing phase is likelier than usual.", "In a wide-gap oxide of Ti, V, Nb, Ta, Mo or W, the gap in r²SCAN is typically 0 to 15% below the measured edge of absorption, by our tests."], "values": {"electron_mass_mₑ": 0.92, "electron_masses_by_direction_mₑ": {"in the ab plane": 0.82, "along c": 1.2}, "electron_density_of_states_mass_mₑ": 0.99, "effective_density_of_conduction_states_at_300_K_per_cm3": 2.5e+19, "conduction_bottom_at": "Γ", "distance_to_the_next_conduction_band_eV": 0.11, "hole_mass_mₑ": 2.8, "hole_masses_by_direction_mₑ": {"in the ab plane": 2.6, "along c": 3.2}, "hole_density_of_states_mass_mₑ": 11, "effective_density_of_valence_states_at_300_K_per_cm3": 8.8e+20, "valence_top_at": "A", "distance_to_the_next_valence_band_eV": 0.0}, "structure": {"cell": {"a": 5.977, "c": 7.372}, "sites": [["Ra", "1a", 0, 0, 0], ["Ra", "2d", "1/3", "2/3", 0.3331], ["Ca", "1b", 0, 0, 0.5], ["Ta", "2d", "1/3", "2/3", 0.832], ["O", "3e", 0.5, 0, 0], ["O", "6i", 0.1787, 0.8213, 0.6879]], "relaxed_in": "r²SCAN", "starting_structure": "a guess, made by putting other elements into another crystal's structure, with its cell estimated from like compounds, by learned potentials and a fit to DFT's volumes"}, "ground_state": {"method": "r²SCAN", "program": "dft", "energy_above_hull_meV_per_atom": 0, "magnetic_order": "none"}, "notes_on_the_results": {"notes": ["Three bands meet at the valence top, to within 5 meV."]}, "run_times": {"this_property": ["r²SCAN single point with band energies (15 atoms, 48 k-points, bands at 38 k-points): 12 s on 4 vCPUs (AMD EPYC).", "r²SCAN single point with band energies, 4 runs (15 atoms, 48 k-points): from 23 s to 35 s (both of those: bands at 320 k-points) on 16 vCPUs (Intel Xeon), summing to 1.9 min.", "BoltzTraP2, band interpolation and Boltzmann transport (15 atoms, 10 bands, 490 irreducible k-points): 9 s on 4 vCPUs (Intel Xeon).", "Together these used 31 vCPU-minutes."]}}